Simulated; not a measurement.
{"material": "P-3m1 Mg₃Sb₂(0001) on R-3m Bi₄Te₃(10-14)", "family": "junctions of semiconductors and insulators", "design": {"substrate": "Bi4Te3", "film": "Mg3Sb2", "fit": 1}, "method": "One abrupt interface between two stoichiometric slabs in vacuum, at 0 K, with the film strained to the substrate. Indices are on the axes of each space group's standard setting. Each crystal was relaxed beforehand in r²SCAN+rVV10 in VASP. The learned potential PET-MAD ranked its faces and endings, and with D3 chose the arrangement, and but for magnetic metals and some other magnets set the film's thinning and inner displacements and each slab's far face, which DFT holds as they are. r²SCAN+rVV10 in our DFT code (PAW, 480 eV, dipole correction) relaxed up to 6 Å on each side of the interface, and the same atoms of each slab alone, for up to three pairs of endings. The values are those of the pair with the highest work of separation less the cost of its two cuts, which is the potential's less what the bare slabs gain in DFT. Band edges are those of the unstrained bulk crystals in HSE06, plus any spin–orbit shift, lined up by the atoms' potentials in each slab's middle, and followed to the interface along any field there. The spin–orbit shifts of Bi₄Te₃ and Mg₃Sb₂ are HSE06's own, on that build. They're how far the whole zone's edges move, against the mean potential, when the coupling is turned on.", "check_against_measurements": {"summary": "The valence offsets were compared with published measurements on 103 pairs, whatever face was measured, and the conduction offsets on 40, many of them derived from measured gaps. They were 0.91 and 0.93 eV off (root mean square). Half of the valence offsets were within 0.38 eV, but 19 missed by over 1 eV, and the worst by 3.9 eV. Sorted afterwards, those with a face that is said to be made neutral by a partly filled plane, or with a warning of a field, did no better than predicting no change, and those with a gap of over 6 eV were about 1.2 eV off. The work and the dipole are unchecked. About a fifth of the library was added after this comparison: most of its magnets, ordered alloys and semimetals, every crystal of over 24 atoms, and those with Pr, Nd or a noble gas.", "properties": {"valence offset": {"bar": "missed, with a mean error in a change of 0.92 eV, against a bar of 0.35 and 1.76 for predicting no change", "least_change_taken_as_resolved": "0.95 eV"}, "conduction offset": {"bar": "missed, with a mean error in a change of 0.70 eV, against a bar of 0.35 and 1.42 for predicting no change", "least_change_taken_as_resolved": "0.95 eV"}}}, "known_limit": "Our DFT code often warns that a k-mesh, which is shifted off Γ, lacks the crystal's symmetry. For 107 bulk crystals with that warning, the HSE06 gaps were within 0.1 eV of VASP's. Its effect on the slabs is untested.", "warnings": ["Nothing tests how far the two crystals would react in time, or whether this interface could be grown. Other faces, endings or oxygen contents can give very different values."], "caution": "Some of these results are doubtful; see the notes after them.", "substrate": {"formula": "Bi4Te3", "space_group": "R-3m", "lattice_lengths_A": [4.454, 4.454, 42.672], "face": "(10-14)", "cells_in_the_ending": 1, "outer_planes_before_relaxing": "Bi, Te at 0.3 Å, Bi at 1.0 Å, Te at 1.5 Å", "on_the_relaxed_bare_face": "each element's outermost atom lies at a depth of 0.0 Å for Bi and 0.2 Å for Te", "hse06_gap_eV": null, "r2scan_rvv10_gap_without_spin_orbit_coupling_eV": 0.1, "spin_orbit_coupling_included": true, "bare_ionisation_energy_eV": null, "bare_electron_affinity_eV": null}, "film": {"formula": "Mg3Sb2", "space_group": "P-3m1", "lattice_lengths_A": [4.559, 4.559, 7.203], "face": "(0001)", "cells_in_the_ending": 1, "outer_planes_before_relaxing": "Mg, Sb at 1.0 Å, Mg at 2.6 Å", "on_the_relaxed_bare_face": "each element's outermost atom lies at a depth of 0.0 Å for Mg and 0.8 Å for Sb", "note": "The lattice lengths are the unstrained crystal's, and the bare levels the strained film's.", "hse06_gap_eV": 0.47, "r2scan_rvv10_gap_without_spin_orbit_coupling_eV": 0.54, "spin_orbit_coupling_included": true, "bare_ionisation_energy_eV": 3.03, "bare_electron_affinity_eV": 2.57}, "fit": "4 cells of Mg₃Sb₂(0001) on 1 of Bi₄Te₃(10-14), with [11-20] along [1-210], in 67.4 Å² and 129 atoms; the film is strained by −2.3% and −4.2% in the plane and +2.1% along its normal", "values": {"valence_offset_eV": null, "conduction_offset_eV": null, "work_of_separation_J_per_m2": 0.87, "shortest_distance_across_A": 2.89, "interface_dipole_eV": -1.2, "alignment": null}, "standard_errors": {"valence_offset_eV": null, "conduction_offset_eV": null, "interface_dipole_eV": 0.2}, "definitions": {"valence_offset_eV": "The film's valence edge less the substrate's.", "conduction_offset_eV": "The film's conduction edge less the substrate's.", "work_of_separation_J_per_m2": "The energy to part the interface into two relaxed slabs, with the film still strained.", "shortest_distance_across_A": "The shortest distance between an atom of the substrate and one of the film.", "interface_dipole_eV": "How far joining raises the film's levels against the substrate's, from where a common vacuum level puts them.", "standard_errors": "Rough allowances for tied endings, a field in a slab, charge in r²SCAN's bands or a semimetal's gap on the k-mesh. They aren't statistical, and leave out the method's own error."}, "search": ["the learned potential PET-MAD, with D3's dispersion, relaxed 32 placings, and has a work of separation of 0.89 J/m² for this one", "Bi₄Te₃ ends, before relaxing and in one cell of its face, in Bi, Te at 0.3 Å, Bi at 1.0 Å, Te at 1.5 Å", "Mg₃Sb₂ ends, before relaxing and in one cell of its face, in Mg, Sb at 1.0 Å, Mg at 2.6 Å"], "other_endings": [], "bonding": "shortest distance across 2.89 Å (Mg–Te, the film's atom first); contacts within 1.17 times their covalent radii and 0.7 Å of both atoms' shortest: Mg–Te 4.5 per nm² at 2.89–3.10 Å, Mg–Bi 7.4 per nm² at 2.93–3.38 Å, Sb–Bi 3.0 per nm² at 3.18–3.27 Å", "structure": {"cell_A": [[4.454, 0.0, 0.0], [0.0, 15.125, 0.0], [0.0, 0.0, 67.2]], "symbols": "Bi Te Bi Te Bi Te Bi Bi Te Bi Te Bi Te Bi Bi Te Bi Te Bi Te Bi Bi Te Bi Te Bi Te Bi Bi Te Bi Te Bi Te Bi Bi Te Bi Te Bi Te Bi Bi Te Bi Te Bi Te Bi Mg Sb Mg Sb Mg Mg Sb Mg Sb Mg Mg Sb Mg Sb Mg Mg Sb Mg Sb Mg Mg Sb Mg Sb Mg Mg Sb Mg Sb Mg Mg Sb Mg Sb Mg Mg Sb Mg Sb Mg Mg Sb Mg Sb Mg Mg Sb Mg Sb Mg Mg Sb Mg Sb Mg Mg Sb Mg Sb Mg Mg Sb Mg Sb Mg Mg Sb Mg Sb Mg Mg Sb Mg Sb Mg Mg Sb Mg Sb Mg", "substrate_atoms": 49, "positions_from_the_learned_potential_A": [[2.23, 0.63, 6.89], [4.45, 2.68, 6.9], [2.22, 4.86, 7.97], [0.0, 7.0, 8.22], [2.22, 9.46, 8.93], [0.0, 11.48, 9.39], [2.23, 14.61, 9.67], [0.0, 1.41, 10.48], [2.23, 4.14, 10.82], [4.45, 6.24, 11.38], [2.23, 8.55, 11.87], [4.45, 10.89, 12.44], [2.23, 12.93, 13.07], [0.0, 0.67, 13.4], [2.23, 2.65, 14.05], [4.45, 5.52, 14.38], [2.23, 7.55, 15.01], [4.45, 9.88, 15.54], [2.23, 12.2, 16.06], [0.0, 14.24, 16.7], [2.23, 1.98, 17.03], [4.45, 3.96, 17.68], [2.23, 6.83, 18.01], [0.0, 8.87, 18.64], [2.23, 11.19, 19.16], [4.45, 13.52, 19.69], [2.23, 0.42, 20.32], [0.0, 3.29, 20.65], [2.23, 5.27, 21.3], [4.45, 8.14, 21.63], [2.23, 10.18, 22.27], [4.45, 12.5, 22.79], [2.23, 14.83, 23.32], [0.0, 1.73, 23.95], [2.23, 4.6, 24.28], [4.45, 6.59, 24.93], [2.23, 9.46, 25.26], [0.0, 11.49, 25.89], [2.23, 13.76, 26.3], [4.45, 0.95, 26.9], [2.23, 2.94, 27.51], [0.0, 5.86, 27.88], [2.23, 7.9, 28.44], [0.01, 10.67, 28.87], [2.23, 12.54, 29.75], [0.0, 14.9, 30.05], [2.22, 2.03, 30.57], [0.0, 4.16, 30.85], [2.19, 7.17, 31.36], [2.22, 1.51, 60.31], [4.45, 0.27, 59.43], [4.45, 2.76, 57.7], [2.22, 1.49, 56.08], [4.45, 0.25, 55.01], [2.22, 1.49, 53.13], [4.45, 0.24, 52.06], [4.45, 2.76, 50.4], [2.22, 1.49, 48.73], [4.45, 0.25, 47.66], [2.22, 1.49, 45.78], [4.45, 0.24, 44.71], [4.45, 2.76, 43.04], [2.22, 1.49, 41.37], [4.45, 0.25, 40.31], [2.22, 1.49, 38.43], [4.45, 0.23, 37.32], [0.01, 2.67, 35.65], [2.23, 1.62, 33.81], [4.45, 0.15, 32.91], [4.44, 12.85, 60.31], [2.22, 11.61, 59.43], [2.22, 14.1, 57.7], [4.45, 12.84, 56.08], [2.22, 11.6, 55.01], [4.45, 12.83, 53.13], [2.22, 11.59, 52.06], [2.22, 14.1, 50.4], [4.45, 12.84, 48.73], [2.22, 11.6, 47.66], [4.45, 12.83, 45.78], [2.22, 11.59, 44.71], [2.22, 14.1, 43.04], [4.45, 12.84, 41.37], [2.22, 11.6, 40.31], [4.45, 12.83, 38.43], [2.22, 11.58, 37.35], [2.23, 14.07, 35.54], [4.45, 12.78, 34.06], [2.23, 11.76, 32.66], [2.22, 9.07, 60.31], [4.45, 7.83, 59.43], [4.45, 10.32, 57.7], [2.22, 9.05, 56.08], [4.45, 7.81, 55.01], [2.22, 9.05, 53.13], [4.45, 7.81, 52.06], [4.45, 10.32, 50.4], [2.22, 9.06, 48.73], [4.45, 7.81, 47.66], [2.22, 9.05, 45.78], [4.45, 7.81, 44.71], [4.45, 10.32, 43.04], [2.22, 9.06, 41.37], [4.45, 7.81, 40.31], [2.22, 9.05, 38.43], [4.45, 7.85, 37.39], [4.44, 10.36, 35.65], [2.21, 9.19, 33.85], [4.42, 7.65, 33.14], [4.44, 5.29, 60.31], [2.22, 4.05, 59.43], [2.22, 6.54, 57.7], [4.45, 5.27, 56.08], [2.22, 4.03, 55.01], [4.45, 5.27, 53.13], [2.22, 4.03, 52.06], [2.22, 6.54, 50.4], [4.45, 5.27, 48.73], [2.22, 4.03, 47.66], [4.45, 5.27, 45.78], [2.22, 4.03, 44.71], [2.22, 6.54, 43.04], [4.45, 5.27, 41.37], [2.22, 4.03, 40.31], [4.45, 5.27, 38.43], [2.22, 4.01, 37.42], [2.23, 6.62, 35.8], [0.01, 5.28, 34.53], [2.24, 4.42, 32.95]], "relaxed_positions_A": [[2.23, 0.63, 6.89], [4.45, 2.68, 6.9], [2.22, 4.86, 7.97], [0.0, 7.0, 8.22], [2.22, 9.46, 8.93], [0.0, 11.48, 9.39], [2.23, 14.61, 9.67], [0.0, 1.41, 10.48], [2.23, 4.14, 10.82], [4.45, 6.24, 11.38], [2.23, 8.55, 11.87], [4.45, 10.89, 12.44], [2.23, 12.93, 13.07], [0.0, 0.67, 13.4], [2.23, 2.65, 14.05], [4.45, 5.52, 14.38], [2.23, 7.55, 15.01], [4.45, 9.88, 15.54], [2.23, 12.2, 16.06], [0.0, 14.24, 16.7], [2.23, 1.98, 17.03], [4.45, 3.96, 17.68], [2.23, 6.83, 18.01], [0.0, 8.87, 18.64], [2.23, 11.19, 19.16], [4.45, 13.52, 19.69], [2.23, 0.42, 20.32], [0.0, 3.29, 20.65], [2.23, 5.27, 21.3], [4.45, 8.14, 21.63], [2.23, 10.18, 22.27], [4.45, 12.5, 22.79], [2.23, 14.83, 23.32], [0.0, 1.73, 23.95], [2.23, 4.6, 24.28], [4.45, 6.59, 24.93], [2.23, 9.46, 25.26], [0.0, 11.49, 25.89], [2.23, 13.78, 26.3], [4.45, 0.95, 26.9], [2.23, 2.93, 27.51], [0.0, 5.88, 27.91], [2.23, 7.92, 28.47], [0.0, 10.69, 28.91], [2.23, 12.55, 29.73], [0.0, 14.95, 30.08], [2.22, 2.02, 30.57], [0.0, 4.2, 30.85], [2.16, 7.15, 31.4], [2.22, 1.52, 60.34], [4.45, 0.28, 59.47], [4.46, 2.77, 57.74], [2.22, 1.5, 56.11], [4.45, 0.26, 55.04], [2.22, 1.49, 53.16], [4.45, 0.25, 52.1], [4.45, 2.77, 50.43], [2.22, 1.5, 48.76], [4.45, 0.26, 47.69], [2.22, 1.49, 45.81], [4.45, 0.25, 44.74], [4.45, 2.77, 43.08], [2.22, 1.5, 41.41], [4.45, 0.26, 40.34], [2.22, 1.49, 38.46], [4.45, 0.24, 37.36], [-0.0, 2.63, 35.68], [2.23, 1.61, 33.82], [4.45, 0.13, 32.95], [4.45, 12.86, 60.34], [2.22, 11.62, 59.47], [2.23, 14.11, 57.74], [4.45, 12.84, 56.11], [2.22, 11.6, 55.04], [4.45, 12.84, 53.16], [2.22, 11.6, 52.1], [2.22, 14.11, 50.43], [4.45, 12.84, 48.76], [2.22, 11.6, 47.69], [4.45, 12.84, 45.81], [2.22, 11.6, 44.74], [2.22, 14.11, 43.08], [4.45, 12.84, 41.41], [2.22, 11.6, 40.34], [4.45, 12.84, 38.46], [2.22, 11.58, 37.38], [2.22, 14.04, 35.59], [4.45, 12.76, 34.09], [2.22, 11.82, 32.62], [2.22, 9.08, 60.34], [4.45, 7.84, 59.47], [4.46, 10.33, 57.74], [2.22, 9.06, 56.11], [4.45, 7.82, 55.04], [2.22, 9.06, 53.16], [4.45, 7.81, 52.1], [4.45, 10.33, 50.43], [2.22, 9.06, 48.76], [4.45, 7.82, 47.69], [2.22, 9.06, 45.81], [4.45, 7.81, 44.74], [4.45, 10.33, 43.08], [2.22, 9.06, 41.41], [4.45, 7.82, 40.34], [2.22, 9.06, 38.46], [4.45, 7.85, 37.41], [4.44, 10.39, 35.72], [2.19, 9.24, 33.79], [4.41, 7.69, 33.24], [4.45, 5.3, 60.34], [2.22, 4.06, 59.47], [2.23, 6.55, 57.74], [4.45, 5.28, 56.11], [2.22, 4.04, 55.04], [4.45, 5.27, 53.16], [2.22, 4.03, 52.1], [2.22, 6.55, 50.43], [4.45, 5.28, 48.76], [2.22, 4.04, 47.69], [4.45, 5.27, 45.81], [2.22, 4.03, 44.74], [2.22, 6.55, 43.08], [4.45, 5.28, 41.41], [2.22, 4.04, 40.34], [4.45, 5.27, 38.46], [2.22, 4.03, 37.42], [2.23, 6.66, 35.82], [0.01, 5.26, 34.51], [2.24, 4.37, 32.99]], "largest_force_eV_per_A": 0.025}, "notes_on_the_results": {"warnings": ["The slab of Bi₄Te₃ carries a field. The values are less sure for that.", "Alone, the slab of Bi₄Te₃ has states deep in its gap, as a face that isn't fully reconstructed does. Its bare levels, the dipole and the work may therefore be far from a real surface's, and so may the line-up where the crystals hardly bond.", "Over the whole zone, and with spin–orbit coupling, HSE06 leaves Bi₄Te₃ next to no gap, so it has no band edges to line up.", "The comparison with measurements had no search of the whole zone, and took every spin–orbit shift from r²SCAN, so it doesn't test how the edges of Mg₃Sb₂ are found here."], "why_null": "Values of hse06_gap_eV, bare_ionisation_energy_eV, bare_electron_affinity_eV, valence_offset_eV, conduction_offset_eV and alignment that aren't known to be sound are left out."}, "run_times": ["structure search with the learned potential PET-MAD and D3 (129 atoms): 128 s on 16 vCPUs (AMD EPYC).", "r²SCAN+rVV10 potentials and edges of a bulk crystal in our DFT code, 2 runs (5 to 7 atoms): 6 to 9 s each on 16 vCPUs (AMD EPYC).", "HSE06 band edges of a bulk crystal in our DFT code, 2 runs (5 to 7 atoms): 8 to 14 s each on 16 vCPUs (AMD EPYC).", "r²SCAN+rVV10 relaxation of a slab in our DFT code, 3 runs (49 to 129 atoms): 90 to 999 s each on 16 vCPUs (AMD EPYC, Intel Xeon).", "r²SCAN+rVV10 single point of a slab in our DFT code, 3 runs (49 to 129 atoms): 45 to 346 s each on 16 vCPUs (AMD EPYC, Intel Xeon).", "HSE06 band edges of Bi₄Te₃, at listed points and over the zone, in our DFT code (7 atoms): 108 s on 16 vCPUs (AMD EPYC).", "HSE06 band edges of Bi₄Te₃ over the zone, without and with spin–orbit coupling, each started from r²SCAN, in our DFT code (7 atoms): 1,101 s on 16 vCPUs (Intel Xeon).", "HSE06 band edges of Mg₃Sb₂, at listed points and over the zone, in our DFT code (5 atoms): 10 s on 16 vCPUs (AMD EPYC).", "HSE06 band edges of Mg₃Sb₂ over the zone, without and with spin–orbit coupling, each started from r²SCAN, in our DFT code (5 atoms): 53 s on 16 vCPUs (Intel Xeon)."]}